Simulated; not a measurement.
{"material": "Fm-3m ScSe(100) on R-3c ZnCO₃(10-14)", "family": "metals on semiconductors and insulators", "design": {"substrate": "ZnCO3", "film": "ScSe", "fit": 1}, "method": "One abrupt interface between two stoichiometric slabs in vacuum, at 0 K, with the film strained to the substrate. Indices are on the axes of each space group's standard setting. Each crystal was relaxed beforehand in r²SCAN+rVV10 in VASP. The learned potential PET-MAD ranked its faces and endings, and with D3 chose the arrangement, and but for magnetic metals and some other magnets set the film's thinning and inner displacements and each slab's far face, which DFT holds as they are. r²SCAN+rVV10 in our DFT code (PAW, 480 eV, dipole correction) relaxed up to 6 Å on each side of the interface, and the same atoms of each slab alone, for up to three pairs of endings. The values are those of the pair with the highest work of separation less the cost of its two cuts, which is the potential's less what the bare slabs gain in DFT. Band edges are those of the unstrained bulk crystals in HSE06, plus any spin–orbit shift from r²SCAN in VASP, lined up by the atoms' potentials in each slab's middle, and followed to the interface along any field there.", "check_against_measurements": {"summary": "The barriers were compared with published measurements on 249 pairs, whatever face was measured and with a pair's two barriers related by its measured gap, and were 0.45 eV off for electrons and 0.53 for holes (root mean square), with the largest misses on wide gaps. Their differences between two substrates under one metal beat predicting none, though for electrons only narrowly without the gaps of over 5 eV, but those between two metals on one substrate didn't: they were 0.44 eV off against 0.38, though 70% of those measured at 0.2 eV or more had the right sign. The works were compared with those of 62 pairs, mostly from liquid drops on ceramics or glass and then raised by 28% (the median by which the solid metals' calculated surface energies exceed their liquids' measured surface tensions), and were 0.76 J/m² too high on average, most of all on nitrides, SiC and diamond, and their differences were worse than predicting none (1.04 against 0.54 J/m²). The dipole is unchecked. Where two metals' barriers were calculated to differ by 0.65 eV or more, the measured difference was typically a third of that, so a ranking of metals is the calculation's, and may not hold in real contacts. The 25 electron barriers that were calculated at 0.6 eV or less, with 1.5 eV or more for holes, were 0.5 eV too low on average. About a fifth of the library was added after this comparison: most of its magnets, ordered alloys and semimetals, every crystal of over 24 atoms, and those with Pr, Nd or a noble gas. Eleven electron barriers with those metals, seven of them Cr's, were then 0.77 eV off, or 0.43 without Cr on BN, which was 2.2 eV too low. Three more were stopped unfinished.", "properties": {"electron barrier": {"bar": "missed, with an error in a change of substrate of 0.63 eV, against a bar of 0.40 and 1.31 for predicting no change", "least_change_taken_as_resolved": "0.65 eV"}, "hole barrier": {"bar": "missed, with an error in a change of substrate of 0.80 eV, against a bar of 0.40 and 1.71 for predicting no change", "least_change_taken_as_resolved": "0.8 eV"}}, "failed": {"a barrier's change between two metals on one substrate": "an error of 0.44 eV, against a bar of 0.40 and 0.38 for predicting no change", "work of separation": "an error in a change of 1.04 J/m², against a bar of 0.45 and 0.54 for predicting no change"}}, "known_limit": "Against measurements of liquid metals on crystals with a gap, this method's works of separation did worse than predicting no change. They are those of ideal, clean faces, and can be many times the measured ones, above all on diamond, SiC and nitrides. Our DFT code often warns that a k-mesh, which is shifted off Γ, lacks the crystal's symmetry. For 107 bulk crystals with that warning, the HSE06 gaps were within 0.1 eV of VASP's. Its effect on the slabs is untested.", "warnings": ["Nothing tests how far the two crystals would react in time, or whether this interface could be grown. Other faces, endings or oxygen contents can give very different values."], "caution": "Some of these results are doubtful; see the notes after them.", "substrate": {"formula": "ZnCO3", "space_group": "R-3c", "lattice_lengths_A": [4.647, 4.647, 14.826], "face": "(10-14)", "cells_in_the_ending": 1, "outer_planes_before_relaxing": "O₂, Zn₂C₂O₂ at 0.8 Å, O₂ at 1.5 Å, O₂ at 2.7 Å", "on_the_relaxed_bare_face": "each element's outermost atom lies at a depth of 0.0 Å for O, 0.7 Å for C and 0.8 Å for Zn", "hse06_gap_eV": 5.84, "r2scan_rvv10_gap_without_spin_orbit_coupling_eV": 4.38, "spin_orbit_coupling_included": true, "bare_ionisation_energy_eV": 8.33, "bare_electron_affinity_eV": 2.49}, "film": {"formula": "ScSe", "space_group": "Fm-3m", "lattice_lengths_A": [5.454, 5.454, 5.454], "face": "(100)", "cells_in_the_ending": 1, "outer_planes_before_relaxing": "ScSe, ScSe at 2.7 Å", "on_the_relaxed_bare_face": "each element's outermost atom lies at a depth of 0.0 Å for Se and 0.5 Å for Sc", "note": "The lattice lengths are the unstrained crystal's, and the bare levels the strained film's.", "bare_work_function_eV": 3.18}, "fit": "7 cells of ScSe(100) on 3 of ZnCO₃(10-14), with [01-3] along [3-2-1-1], in 101.7 Å² and 280 atoms; the film is strained by +1.7% and −3.9% in the plane and +0.5% along its normal", "values": {"electron_barrier_eV": 1.24, "hole_barrier_eV": 4.6, "work_of_separation_J_per_m2": 0.74, "shortest_distance_across_A": 2.1, "interface_dipole_eV": -0.55}, "standard_errors": {}, "definitions": {"electron_barrier_eV": "The substrate's conduction edge less the Fermi level.", "hole_barrier_eV": "The Fermi level less the substrate's valence edge.", "work_of_separation_J_per_m2": "The energy to part the interface into two relaxed slabs, with the film still strained.", "shortest_distance_across_A": "The shortest distance between an atom of the substrate and one of the film.", "interface_dipole_eV": "How far joining raises the film's levels against the substrate's, from where a common vacuum level puts them."}, "search": ["the learned potential PET-MAD, with D3's dispersion, relaxed 32 placings, and has a work of separation of 0.95 J/m² for this one", "ZnCO₃ ends, before relaxing and in one cell of its face, in O₂, Zn₂C₂O₂ at 0.8 Å, O₂ at 1.5 Å, O₂ at 2.7 Å", "ScSe ends, before relaxing and in one cell of its face, in ScSe, ScSe at 2.7 Å"], "other_endings": [], "bonding": "shortest distance across 2.10 Å (Sc–O, the film's atom first); contacts within 1.17 times their covalent radii and 0.7 Å of both atoms' shortest: Sc–O 5.9 per nm² at 2.10–2.58 Å, Sc–Zn 1.0 per nm² at 2.72 Å", "structure": {"cell_A": [[4.647, 7.295, 0.0], [-9.294, 7.295, 0.0], [0.0, 0.0, 44.8]], "symbols": "O O Zn Zn C C O O O O O O Zn Zn C C O O O O O O Zn Zn C C O O O O O O Zn Zn C C O O O O O O Zn Zn C C O O O O O O Zn Zn C C O O O O O O Zn Zn C C O O O O O O Zn Zn C C O O O O O O Zn Zn C C O O O O O O Zn Zn C C O O O O O O Zn Zn C C O O O O O O Zn Zn C C O O O O O O Zn Zn C C O O O O O O Zn Zn C C O O O O O O Zn Zn C C O O O O O O Zn Zn C C O O O O O O Zn Zn C C O O O O O O Zn Zn C C O O O O O O Zn Zn C C O O O O O O Zn Zn C C O O O O O O Zn Zn C C O O O O Sc Se Sc Se Sc Se Sc Se Sc Se Sc Se Sc Se Sc Se Sc Se Sc Se Sc Se Sc Se Sc Se Sc Se Sc Se Sc Se Sc Se Sc Se Sc Se Sc Se Sc Se Sc Se Sc Se Sc Se Sc Se Sc Se Sc Se Sc Se Sc Se Sc Se Sc Se Sc Se Sc Se Sc Se Sc Se", "substrate_atoms": 210, "positions_from_the_learned_potential_A": [[-3.06, 12.34, 6.67], [-1.6, 8.69, 6.67], [-0.05, 7.73, 7.5], [-4.6, 4.08, 7.5], [-2.26, 9.53, 7.34], [-7.04, 5.88, 7.33], [-3.56, 9.54, 7.29], [-5.74, 5.9, 7.29], [-1.66, 10.41, 8.1], [-7.64, 6.77, 8.1], [-0.66, 8.07, 9.43], [-3.99, 11.71, 9.43], [-2.3, 10.71, 10.11], [-6.99, 7.07, 10.11], [-4.64, 5.25, 10.15], [-0.01, 8.9, 10.15], [-5.92, 5.26, 10.12], [-3.37, 8.9, 10.12], [-4.01, 13.38, 10.9], [-0.64, 9.73, 10.9], [-2.97, 11.05, 12.11], [-1.68, 7.4, 12.11], [-4.65, 6.4, 12.87], [0.0, 10.04, 12.87], [-2.32, 8.22, 12.87], [-2.32, 11.87, 12.87], [-3.61, 8.22, 12.87], [-5.68, 4.57, 12.87], [-1.68, 9.04, 13.62], [-2.97, 12.69, 13.62], [-5.29, 6.71, 14.84], [-4.0, 10.36, 14.84], [-2.32, 9.36, 15.59], [-6.97, 5.71, 15.59], [-4.65, 3.89, 15.59], [0.0, 7.53, 15.59], [-1.29, 11.18, 15.59], [-3.36, 7.53, 15.59], [-4.0, 12.0, 16.35], [-0.64, 8.35, 16.35], [-2.97, 9.67, 17.56], [-6.33, 6.02, 17.56], [-4.65, 5.02, 18.32], [0.0, 8.67, 18.32], [-6.97, 6.85, 18.32], [-2.32, 10.49, 18.32], [-8.26, 6.85, 18.32], [-1.03, 10.49, 18.32], [-1.68, 7.67, 19.08], [-2.97, 11.31, 19.08], [-5.31, 5.34, 20.35], [-4.02, 9.0, 20.37], [-2.3, 8.03, 20.98], [-2.36, 11.67, 20.95], [0.0, 9.85, 21.06], [-4.68, 6.16, 21.09], [-1.28, 9.88, 21.13], [-3.37, 13.46, 21.25], [-3.94, 10.62, 21.89], [-5.37, 6.97, 21.86], [-2.94, 8.23, 23.05], [-1.7, 11.9, 23.42], [-4.67, 11.1, 23.64], [-4.69, 7.39, 23.67], [-6.93, 5.45, 24.19], [-2.3, 8.84, 23.99], [-3.56, 12.68, 24.33], [-1.04, 9.06, 23.91], [-6.24, 6.39, 24.79], [-2.98, 9.19, 25.02], [1.59, 5.05, 6.67], [-6.24, 8.69, 6.67], [-4.7, 7.73, 7.5], [-4.6, 11.38, 7.5], [-6.91, 9.53, 7.34], [2.26, 5.88, 7.33], [1.09, 2.25, 7.29], [3.56, 5.9, 7.29], [-6.31, 10.41, 8.1], [1.66, 6.77, 8.1], [-5.31, 8.07, 9.43], [0.66, 4.42, 9.43], [-6.95, 10.71, 10.11], [2.3, 7.07, 10.11], [-4.64, 12.55, 10.15], [-4.66, 8.9, 10.15], [-5.92, 12.55, 10.12], [-8.02, 8.9, 10.12], [0.64, 6.08, 10.9], [-5.29, 9.73, 10.9], [1.68, 3.75, 12.11], [-6.33, 7.4, 12.11], [-4.65, 13.69, 12.87], [-4.65, 10.04, 12.87], [-6.97, 8.22, 12.87], [2.32, 4.57, 12.87], [-8.26, 8.22, 12.87], [-5.68, 11.87, 12.87], [-6.33, 9.04, 13.62], [1.68, 5.39, 13.62], [4.0, 6.71, 14.84], [0.64, 3.06, 14.84], [-6.97, 9.36, 15.59], [2.32, 5.71, 15.59], [-4.65, 11.18, 15.59], [-4.65, 7.53, 15.59], [-5.94, 11.18, 15.59], [-8.0, 7.53, 15.59], [0.64, 4.71, 16.35], [-5.29, 8.35, 16.35], [-7.62, 9.67, 17.56], [2.97, 6.02, 17.56], [-4.65, 12.32, 18.32], [-4.65, 8.67, 18.32], [2.32, 6.85, 18.32], [-6.97, 10.49, 18.32], [1.03, 6.85, 18.32], [-5.68, 10.49, 18.32], [-6.33, 7.67, 19.08], [1.68, 4.02, 19.08], [-5.25, 12.62, 20.39], [0.67, 1.67, 20.37], [-6.94, 8.01, 20.97], [2.32, 4.39, 20.95], [-4.64, 9.81, 21.13], [-4.65, 13.47, 21.14], [-5.92, 9.84, 21.2], [1.3, 6.19, 21.16], [0.75, 3.34, 21.84], [3.96, 7.02, 21.83], [-7.62, 8.3, 23.32], [2.94, 4.73, 23.23], [0.08, 3.81, 23.64], [-0.13, 0.28, 23.66], [2.38, 5.67, 23.92], [-7.03, 9.19, 24.02], [1.07, 5.64, 23.98], [-5.73, 9.27, 23.98], [3.03, 6.57, 24.53], [1.57, 2.71, 24.78], [-3.06, 5.05, 6.67], [-1.6, 1.4, 6.67], [-0.05, 0.44, 7.5], [0.04, 4.08, 7.5], [-2.26, 2.23, 7.34], [-2.39, 5.88, 7.33], [1.09, 9.54, 7.29], [-1.09, 5.9, 7.29], [-1.66, 3.12, 8.1], [-2.99, 6.77, 8.1], [-0.66, 0.77, 9.43], [-3.99, 4.42, 9.43], [-2.3, 3.42, 10.11], [-2.35, 7.07, 10.11], [0.01, 5.25, 10.15], [-0.01, 1.61, 10.15], [-1.28, 5.26, 10.12], [1.27, 8.9, 10.12], [-4.01, 6.08, 10.9], [-0.64, 2.44, 10.9], [-2.97, 3.75, 12.11], [2.97, 7.4, 12.11], [-0.0, 6.4, 12.87], [-0.0, 2.75, 12.87], [2.32, 8.22, 12.87], [-2.32, 4.57, 12.87], [1.03, 8.22, 12.87], [-1.03, 4.57, 12.87], [-1.68, 1.75, 13.62], [-2.97, 5.39, 13.62], [-0.64, 6.71, 14.84], [0.64, 10.36, 14.84], [-2.32, 2.06, 15.59], [-2.32, 5.71, 15.59], [-0.0, 3.89, 15.59], [-0.0, 0.24, 15.59], [-1.29, 3.89, 15.59], [1.29, 7.53, 15.59], [-4.0, 4.71, 16.35], [-0.64, 1.06, 16.35], [-2.97, 2.38, 17.56], [-1.68, 6.02, 17.56], [0.0, 5.02, 18.32], [-0.0, 1.37, 18.32], [-2.32, 6.85, 18.32], [-2.32, 3.2, 18.32], [-3.61, 6.85, 18.32], [-1.03, 3.2, 18.32], [2.97, 7.67, 19.08], [-2.97, 4.02, 19.08], [-0.6, 5.33, 20.35], [0.61, 9.0, 20.35], [2.33, 8.06, 20.96], [-2.31, 4.4, 20.96], [0.06, 2.52, 21.1], [0.01, 6.17, 21.09], [-1.22, 2.56, 21.13], [-3.4, 6.19, 21.14], [-3.97, 3.42, 21.76], [-0.67, 6.99, 21.82], [1.7, 8.44, 23.09], [-1.66, 4.72, 23.12], [-4.59, 3.79, 23.59], [0.06, 7.39, 23.62], [-2.22, 5.5, 23.97], [-2.41, 2.04, 23.86], [-3.5, 5.62, 23.99], [-1.12, 2.07, 23.97], [-1.46, 6.15, 24.8], [-3.14, 2.86, 24.52], [1.25, 2.65, 37.75], [1.91, 5.25, 38.13], [1.91, 5.25, 35.34], [1.25, 2.64, 35.18], [1.25, 2.65, 32.53], [1.92, 5.26, 32.53], [1.92, 5.25, 29.82], [1.25, 2.64, 29.78], [1.31, 2.67, 27.04], [1.88, 5.25, 27.09], [-0.74, 5.77, 37.75], [-0.08, 8.38, 38.13], [-0.08, 8.37, 35.34], [-0.74, 5.77, 35.18], [-0.74, 5.78, 32.53], [-0.08, 8.38, 32.53], [-0.06, 8.37, 29.76], [-0.76, 5.77, 29.74], [-0.87, 5.81, 26.94], [-0.06, 8.36, 26.96], [2.58, 7.86, 37.75], [-1.41, 3.17, 38.13], [-1.41, 3.16, 35.34], [2.58, 7.85, 35.18], [2.58, 7.86, 32.53], [-1.4, 3.17, 32.53], [-1.4, 3.16, 29.78], [2.57, 7.85, 29.86], [2.58, 7.81, 27.28], [-1.35, 3.16, 27.02], [-2.73, 8.9, 37.75], [-2.07, 11.5, 38.13], [-2.07, 11.5, 35.34], [-2.74, 8.89, 35.18], [-2.73, 8.9, 32.53], [-2.07, 11.51, 32.53], [-2.06, 11.5, 29.81], [-2.73, 8.89, 29.81], [-2.74, 8.92, 27.09], [-2.03, 11.48, 27.08], [-4.06, 3.69, 37.75], [-3.4, 6.29, 38.13], [-3.4, 6.29, 35.34], [-4.06, 3.68, 35.18], [-4.06, 3.69, 32.53], [-3.4, 6.3, 32.53], [-3.43, 6.28, 29.82], [-4.05, 3.67, 29.85], [-3.98, 3.63, 27.26], [-3.5, 6.28, 27.09], [-4.72, 12.03, 37.75], [-8.71, 7.33, 38.13], [-8.71, 7.33, 35.34], [-4.73, 12.02, 35.18], [-4.72, 12.03, 32.53], [-8.71, 7.34, 32.53], [-8.73, 7.33, 29.76], [-4.72, 12.02, 29.88], [-4.71, 12.05, 27.32], [-8.74, 7.35, 26.95], [-6.05, 6.82, 37.75], [-5.39, 9.42, 38.13], [-5.39, 9.41, 35.34], [-6.05, 6.81, 35.18], [-6.05, 6.82, 32.53], [-5.39, 9.42, 32.53], [-5.39, 9.42, 29.8], [-6.08, 6.82, 29.78], [-6.13, 6.78, 27.05], [-5.39, 9.43, 27.06]], "relaxed_positions_A": [[-3.06, 12.34, 6.67], [-1.6, 8.69, 6.67], [-0.05, 7.73, 7.5], [-4.6, 4.08, 7.5], [-2.26, 9.53, 7.34], [-7.04, 5.88, 7.33], [-3.56, 9.54, 7.29], [-5.74, 5.9, 7.29], [-1.66, 10.41, 8.1], [-7.64, 6.77, 8.1], [-0.66, 8.07, 9.43], [-3.99, 11.71, 9.43], [-2.3, 10.71, 10.11], [-6.99, 7.07, 10.11], [-4.64, 5.25, 10.15], [-0.01, 8.9, 10.15], [-5.92, 5.26, 10.12], [-3.37, 8.9, 10.12], [-4.01, 13.38, 10.9], [-0.64, 9.73, 10.9], [-2.97, 11.05, 12.11], [-1.68, 7.4, 12.11], [-4.65, 6.4, 12.87], [0.0, 10.04, 12.87], [-2.32, 8.22, 12.87], [-2.32, 11.87, 12.87], [-3.61, 8.22, 12.87], [-5.68, 4.57, 12.87], [-1.68, 9.04, 13.62], [-2.97, 12.69, 13.62], [-5.29, 6.71, 14.84], [-4.0, 10.36, 14.84], [-2.32, 9.36, 15.59], [-6.97, 5.71, 15.59], [-4.65, 3.89, 15.59], [0.0, 7.53, 15.59], [-1.29, 11.18, 15.59], [-3.36, 7.53, 15.59], [-4.0, 12.0, 16.35], [-0.64, 8.35, 16.35], [-2.97, 9.67, 17.56], [-6.33, 6.02, 17.56], [-4.65, 5.02, 18.32], [0.0, 8.67, 18.32], [-6.97, 6.85, 18.32], [-2.32, 10.49, 18.32], [-8.26, 6.85, 18.32], [-1.03, 10.49, 18.32], [-1.68, 7.67, 19.08], [-2.97, 11.31, 19.08], [-5.33, 5.3, 20.3], [-4.03, 8.99, 20.29], [-2.34, 8.01, 20.98], [-2.38, 11.63, 21.1], [-0.0, 9.8, 21.01], [-4.67, 6.12, 21.05], [-1.28, 9.82, 21.04], [-3.39, 13.47, 21.04], [-4.01, 10.67, 21.78], [-5.32, 6.92, 21.82], [-2.98, 8.26, 22.84], [-1.67, 11.89, 23.17], [-4.76, 11.03, 24.38], [-4.59, 7.32, 23.72], [-6.84, 5.55, 23.88], [-2.33, 8.57, 23.91], [-3.42, 13.06, 23.77], [-1.11, 8.97, 23.88], [-6.06, 6.23, 24.69], [-2.97, 8.36, 24.99], [1.59, 5.05, 6.67], [-6.24, 8.69, 6.67], [-4.7, 7.73, 7.5], [-4.6, 11.38, 7.5], [-6.91, 9.53, 7.34], [2.26, 5.88, 7.33], [1.09, 2.25, 7.29], [3.56, 5.9, 7.29], [-6.31, 10.41, 8.1], [1.66, 6.77, 8.1], [-5.31, 8.07, 9.43], [0.66, 4.42, 9.43], [-6.95, 10.71, 10.11], [2.3, 7.07, 10.11], [-4.64, 12.55, 10.15], [-4.66, 8.9, 10.15], [-5.92, 12.55, 10.12], [-8.02, 8.9, 10.12], [0.64, 6.08, 10.9], [-5.29, 9.73, 10.9], [1.68, 3.75, 12.11], [-6.33, 7.4, 12.11], [-4.65, 13.69, 12.87], [-4.65, 10.04, 12.87], [-6.97, 8.22, 12.87], [2.32, 4.57, 12.87], [-8.26, 8.22, 12.87], [-5.68, 11.87, 12.87], [-6.33, 9.04, 13.62], [1.68, 5.39, 13.62], [4.0, 6.71, 14.84], [0.64, 3.06, 14.84], [-6.97, 9.36, 15.59], [2.32, 5.71, 15.59], [-4.65, 11.18, 15.59], [-4.65, 7.53, 15.59], [-5.94, 11.18, 15.59], [-8.0, 7.53, 15.59], [0.64, 4.71, 16.35], [-5.29, 8.35, 16.35], [-7.62, 9.67, 17.56], [2.97, 6.02, 17.56], [-4.65, 12.32, 18.32], [-4.65, 8.67, 18.32], [2.32, 6.85, 18.32], [-6.97, 10.49, 18.32], [1.03, 6.85, 18.32], [-5.68, 10.49, 18.32], [-6.33, 7.67, 19.08], [1.68, 4.02, 19.08], [-5.31, 12.64, 20.28], [0.66, 1.7, 20.28], [-6.95, 8.0, 21.05], [2.37, 4.32, 21.1], [-4.64, 9.83, 21.07], [-4.67, 13.47, 21.02], [-5.94, 9.81, 21.1], [1.28, 6.14, 21.1], [0.67, 3.32, 21.79], [3.97, 7.01, 21.76], [-7.71, 8.3, 22.99], [2.96, 4.75, 23.11], [0.08, 3.61, 23.71], [-0.07, 0.03, 23.67], [2.34, 5.57, 23.86], [-7.06, 9.0, 23.86], [1.04, 5.47, 23.96], [-5.8, 8.99, 23.88], [2.96, 6.49, 24.53], [1.53, 2.43, 24.69], [-3.06, 5.05, 6.67], [-1.6, 1.4, 6.67], [-0.05, 0.44, 7.5], [0.04, 4.08, 7.5], [-2.26, 2.23, 7.34], [-2.39, 5.88, 7.33], [1.09, 9.54, 7.29], [-1.09, 5.9, 7.29], [-1.66, 3.12, 8.1], [-2.99, 6.77, 8.1], [-0.66, 0.77, 9.43], [-3.99, 4.42, 9.43], [-2.3, 3.42, 10.11], [-2.35, 7.07, 10.11], [0.01, 5.25, 10.15], [-0.01, 1.61, 10.15], [-1.28, 5.26, 10.12], [1.27, 8.9, 10.12], [-4.01, 6.08, 10.9], [-0.64, 2.44, 10.9], [-2.97, 3.75, 12.11], [2.97, 7.4, 12.11], [0.0, 6.4, 12.87], [0.0, 2.75, 12.87], [2.32, 8.22, 12.87], [-2.32, 4.57, 12.87], [1.03, 8.22, 12.87], [-1.03, 4.57, 12.87], [-1.68, 1.75, 13.62], [-2.97, 5.39, 13.62], [-0.64, 6.71, 14.84], [0.64, 10.36, 14.84], [-2.32, 2.06, 15.59], [-2.32, 5.71, 15.59], [0.0, 3.89, 15.59], [0.0, 0.24, 15.59], [-1.29, 3.89, 15.59], [1.29, 7.53, 15.59], [-4.0, 4.71, 16.35], [-0.64, 1.06, 16.35], [-2.97, 2.38, 17.56], [-1.68, 6.02, 17.56], [0.0, 5.02, 18.32], [0.0, 1.37, 18.32], [-2.32, 6.85, 18.32], [-2.32, 3.2, 18.32], [-3.61, 6.85, 18.32], [-1.03, 3.2, 18.32], [2.97, 7.67, 19.08], [-2.97, 4.02, 19.08], [-0.63, 5.33, 20.29], [0.64, 8.96, 20.28], [2.3, 7.99, 21.05], [-2.31, 4.35, 21.03], [0.01, 2.5, 21.04], [-0.0, 6.13, 21.07], [-1.27, 2.5, 21.07], [-3.39, 6.14, 21.03], [-3.99, 3.33, 21.75], [-0.67, 6.93, 21.83], [1.59, 8.34, 23.07], [-1.65, 4.5, 23.01], [-4.68, 3.66, 23.62], [0.01, 7.23, 23.78], [-2.21, 5.34, 23.83], [-2.47, 1.91, 23.84], [-3.48, 5.48, 23.81], [-1.19, 1.9, 23.9], [-1.45, 5.98, 24.65], [-3.19, 2.72, 24.54], [1.39, 2.06, 37.63], [2.05, 4.67, 38.01], [2.05, 4.66, 35.22], [1.38, 2.06, 35.06], [1.39, 2.07, 32.41], [2.05, 4.67, 32.41], [2.07, 4.68, 29.65], [1.4, 2.07, 29.68], [1.43, 2.1, 26.94], [2.04, 4.67, 26.96], [-0.6, 5.19, 37.63], [0.06, 7.79, 38.01], [0.06, 7.79, 35.22], [-0.61, 5.18, 35.06], [-0.6, 5.19, 32.41], [0.06, 7.8, 32.41], [0.08, 7.79, 29.54], [-0.6, 5.2, 29.68], [-0.7, 5.26, 26.97], [0.11, 7.8, 26.73], [2.71, 7.27, 37.63], [-1.27, 2.58, 38.01], [-1.27, 2.58, 35.22], [2.71, 7.27, 35.06], [2.72, 7.28, 32.41], [-1.27, 2.59, 32.41], [-1.25, 2.6, 29.61], [2.72, 7.29, 29.68], [2.75, 7.23, 26.99], [-1.18, 2.6, 26.88], [-2.6, 8.32, 37.63], [-1.93, 10.92, 38.01], [-1.93, 10.92, 35.22], [-2.6, 8.31, 35.06], [-2.6, 8.32, 32.41], [-1.93, 10.92, 32.41], [-1.91, 10.91, 29.56], [-2.58, 8.31, 29.73], [-2.6, 8.31, 27.06], [-1.85, 10.9, 26.79], [-3.92, 3.1, 37.63], [-3.26, 5.71, 38.01], [-3.26, 5.7, 35.22], [-3.93, 3.1, 35.06], [-3.92, 3.11, 32.41], [-3.26, 5.71, 32.41], [-3.28, 5.7, 29.66], [-3.91, 3.09, 29.68], [-3.79, 3.06, 26.99], [-3.34, 5.7, 26.97], [-4.59, 11.44, 37.63], [-8.57, 6.75, 38.01], [-8.57, 6.75, 35.22], [-4.59, 11.44, 35.06], [-4.59, 11.45, 32.41], [-8.57, 6.76, 32.41], [-8.58, 6.76, 29.58], [-4.57, 11.44, 29.73], [-4.53, 11.42, 27.06], [-8.58, 6.77, 26.8], [-5.92, 6.23, 37.63], [-5.25, 8.84, 38.01], [-5.25, 8.83, 35.22], [-5.92, 6.23, 35.06], [-5.92, 6.23, 32.41], [-5.25, 8.84, 32.41], [-5.23, 8.84, 29.66], [-5.93, 6.23, 29.68], [-5.97, 6.23, 26.93], [-5.26, 8.82, 26.98]], "largest_force_eV_per_A": 0.205}, "notes_on_the_results": {"warnings": ["The joined cell has rearranged, moving an atom of O in ZnCO₃ by 1.7 Å, and another search could end elsewhere."]}, "run_times": ["structure search with the learned potential PET-MAD and D3 (280 atoms): 1,551 s on 16 vCPUs (AMD EPYC).", "r²SCAN+rVV10 potentials and edges of a bulk crystal in our DFT code (10 atoms): 5 s on 16 vCPUs (AMD EPYC).", "HSE06 band edges of a bulk crystal in our DFT code (10 atoms): 6 s on 16 vCPUs (AMD EPYC).", "r²SCAN+rVV10 relaxation of a slab in our DFT code, 4 runs (70 to 280 atoms): 147 to 3,734 s each on 16 vCPUs (Intel Xeon).", "r²SCAN+rVV10 single point of a slab in our DFT code (280 atoms): 1,011 s on 60 vCPUs (AMD EPYC).", "r²SCAN+rVV10 single point of a slab in our DFT code, 2 runs (70 to 210 atoms): 179 to 394 s each on 16 vCPUs (Intel Xeon)."]}